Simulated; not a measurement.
{"formula": "BaIrAl9", "space_group": "P6_3/mmc", "property": "Bader charges", "method": {"name": "r²SCAN, with Bader's analysis of the density", "program": "our DFT code", "known_error": "In our tests on over 100 crystals, our DFT code's and VASP's mean charges of an element differed by 0.01 e in the median, and by about 0.3 e at most, in perchlorates, where our DFT code's match a calculation with all the electrons."}, "notes": ["Sites are numbered by element in the order of the structure's list, and are given only where an element's atoms differ by 0.05 e or more.", "A Bader charge is not an oxidation state: in a salt it's usually smaller, and in an alloy it also counts how the atoms share the space.", "Our own script averages the atoms' charges, and gives any maximum of the density on a bond between two like atoms of a non-metal or metalloid to those atoms.", "Electrons between the atoms, as in an electride, count as an atom's unless the density has a maximum there.", "The values leave out spin–orbit coupling."], "values": {"mean_charges_e": {"Ba": 1.13, "Ir": -5.41, "Al": 0.48}, "charges_of_unlike_sites_e": {"Al1": 0.65, "Al2": 0.39}, "mean_basin_volumes_Å3": {"Ba": 25.9, "Ir": 40.7, "Al": 15.8}}, "structure": {"cell": {"a": 7.577, "c": 8.392}, "sites": [["Ba", "2b", 0, 0, 0.25], ["Ir", "2c", "1/3", "2/3", 0.25], ["Al", "6h", 0.5268, 0.0536, 0.25], ["Al", "12k", 0.2104, 0.4208, 0.0117]], "relaxed_in": "r²SCAN", "starting_structure": "a guess, made by putting other elements into another crystal's structure, and relaxing or resizing it with learned potentials"}, "ground_state": {"method": "r²SCAN", "program": "our DFT code", "energy_above_hull_meV_per_atom": 0, "magnetic_order": "none"}, "run_times": {"this_property": ["Our DFT code, r²SCAN single point with Bader charges (22 atoms, 294 k-points): 15 s on 16 vCPUs (AMD EPYC)."]}}